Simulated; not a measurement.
{"property": "nucleation of a metal on a surface: a small cluster, flat against heaped", "metal": "Re", "atoms": 6, "substrate": "α-cristobalite SiO₂(101) with 4.9 single silanols per nm²", "series": ["Re clusters on α-cristobalite SiO₂(101) with 4.9 single silanols per nm², by the number of atoms", "Clusters of 6 atoms on α-cristobalite SiO₂(101) with 4.9 single silanols per nm², by the metal", "Clusters of 6 Re atoms, by the substrate"], "slab": "The slab was cut from the bulk crystal, with two sheets of tetrahedra. Its lowest layers are held at the bulk's places, and their cut bonds are capped with H. Its top was annealed with the learned potential PET-MAD-S 1.6, and r²SCAN+rVV10 then chose among several forms. Its cell has 112 atoms.", "method": "Plane-wave PAW DFT, with a dipole correction, a 2×2 k-mesh and 0.03 eV of Gaussian smearing, from which the energies are extrapolated to none. r²SCAN+rVV10 (cutoff 570 eV) chose the structures. PBEsol (510 eV) and rev-vdW-DF2 (510 eV) relaxed those again wherever they give a value, with no wider search. All are on r²SCAN+rVV10's lattice. HSE06+D3(BJ) (510 eV) gives single points on r²SCAN+rVV10's structures. In the DFT code each final energy had a search for lower electronic states with collinear spins, which doesn't try every magnetic order. There is no spin–orbit, zero-point or thermal term, and no vibrations were calculated. The free atom is in each method's lowest state, which needn't be the real atom's.", "search": "The learned potentials PET-MAD-S v1.6.0 and PET-OMat-S v1.0.0 (with D3) and a third one relaxed 510 random, grown and altered starts, and any that split or came within 4.3 Å of its periodic image was dropped. r²SCAN+rVV10 at 450 eV on a 1×1 k-mesh shifted off Γ began to relax 20 of their low structures, and went on with 8, of which 4 had the full settings. A potential also chose some of the relaxations' steps, but every structure here ends on DFT's own forces (at most 0.06 eV/Å, or 0.08 in the other relaxed methods).", "definitions": "A cluster is heaped if an atom sits on top of others, or stands over 1.2 Å above one and clearly further from the slab, so an upright one counts. Any other is called flat, and can be tilted, puckered or even three-dimensional. Either may be a saddle. One under which a bond of the slab has parted counts apart, as reacted. Reactions, alloying and defects weren't searched for. But for their difference, the energies are of the lower of flat and heaped, and a positive binding is a gain.", "known_errors": "This method missed our own marks against measurements. In r²SCAN+rVV10, dimers' binding on metals had a median error of 47% (0.09 eV; always guessing the measured median gives 34%), too strong in 6 of 14, with the right sign in 10 of 11 changes over 0.1 eV. Lone atoms' binding, nearly all on metals, had a median error of 26% (0.53 eV; always guessing the measured median gives 15%), too strong in 21 of 26, with the right sign in 48 of 62 changes over 0.1 eV. Whether the flat cluster of six is the lower gave the observed wetting in 50 of 59 pairs, and wrongly said 'wets' in 9 and 'does not wet' in 0, while guessing that metals alone are wetted gets 50. No nitride, silica or passivated face was among these. A search of twice the effort from another seed, on 25 random pairs of this sort, ended over 0.1 eV lower for 8 of 129 structures and as much higher for 1 (by at most 1.2 eV, or 11% of that one's binding against free atoms). It found 6 forms that the first hadn't, and missed 3. With a denser mesh (and a metal one layer thicker) or a wider sheet, the binding per atom of 12 clusters of four against free atoms moved by at most 0.09 eV (2%). Heaped less flat moved by at most 0.11 eV (10% of its mean size), but for one case whose new search missed the lowest heap, by 2.0 eV.", "doubts": ["Some of these results are doubtful; see the notes after them."], "energies_eV": {"heaped less flat, for the whole cluster (positive if flat is lower)": {"r²SCAN+rVV10": -4.41, "HSE06+D3(BJ)": -4.28}, "binding per atom, against lone adatoms": {"r²SCAN+rVV10": 4.11, "PBEsol": 5.01, "rev-vdW-DF2": 4.54, "HSE06+D3(BJ)": 3.53}, "binding of the last atom, against a lone adatom": {"r²SCAN+rVV10": 7.42, "PBEsol": 8.4, "rev-vdW-DF2": 7.71}, "energy per atom over the bulk metal": {"r²SCAN+rVV10": 3.42, "PBEsol": 3.43, "rev-vdW-DF2": 3.28}, "binding per atom, against free atoms": {"r²SCAN+rVV10": 4.54, "PBEsol": 5.36, "rev-vdW-DF2": 4.81, "HSE06+D3(BJ)": 3.97}, "binding against two clusters, of 4 and 2 atoms": {"r²SCAN+rVV10": 8.48, "PBEsol": 8.46, "rev-vdW-DF2": 8.0, "HSE06+D3(BJ)": 8.19}, "binding against two clusters, of 3 and 3 atoms": {"r²SCAN+rVV10": 9.79, "PBEsol": 10.16, "rev-vdW-DF2": 9.35}}, "agreement_on_the_sign": {"heaped less flat, for the whole cluster (positive if flat is lower)": "all 2 methods agree", "binding per atom, against lone adatoms": "all 4 methods agree"}, "changes_of_form": ["In PBEsol the flat cluster reacted with the surface.", "In rev-vdW-DF2 the flat cluster reacted with the surface."], "reacted_over_the_lowest_intact_in_r²SCAN+rVV10_eV": -2.24, "structures_in_r²SCAN+rVV10": {"surface_cell_ang": [[12.86, 0.0], [-2.05, 12.69]], "flat": {"shape": "planar", "raised_atoms": 0, "distances_between_neighbours_ang": [2.24, 2.3, 2.3, 2.33, 2.35, 2.36, 2.43, 2.91, 3.14], "each_atom's_nearest_in_the_slab_ang": ["O 2.12", "O 2.32", "O 3.47", "O 2.35, H 2.70", "O 2.32", "O 2.19, Si 2.36"], "heights_over_the_clean_slab's_highest_atom_but_H_ang": [0.73, 1.47, 1.44, 1.44, 1.29, 1.27], "largest_move_of_a_slab_atom_but_H_ang": 1.06, "bader_charge_e": 0.35, "atoms'_Hirshfeld_moments_muB": [0.3, 1.8, -0.8, 1.4, -0.7, -0.2], "moment_of_the_cell_muB": 2.0, "highest_filled_and_lowest_empty_level_on_the_mesh_from_the_vacuum_eV": [-4.07, -3.56], "binding_within_the_cluster_lifted_off_and_frozen_eV": 19.77, "binding_of_that_frozen_cluster_to_the_slab_eV": 3.07, "distance_to_its_periodic_image_ang": 7.7, "atoms_from_its_middle_ang": ["Re 0.48 -0.63 -0.54", "Re 1.45 2.01 0.20", "Re -0.82 1.14 0.17", "Re -2.57 -0.40 0.16", "Re 2.63 0.11 0.02", "Re -1.18 -2.22 0.00"], "nearest_slab_atoms_ang": ["O 0.33 -1.05 -2.61", "O -1.95 -3.64 -1.49", "O 1.16 3.27 -1.72", "O 4.38 0.07 -1.51", "O -4.42 0.06 -1.21", "Si -1.00 -2.27 -2.36", "H 4.70 0.99 -1.46", "H -4.81 -0.84 -1.29", "H 3.74 3.33 -0.63", "H -1.65 -4.57 -1.51", "H 0.97 4.21 -1.56", "H -3.74 -3.12 -1.27", "Si 1.42 -0.37 -3.60", "O -2.22 -1.42 -3.05"]}, "heaped": {"shape": "three-dimensional", "raised_atoms": 3, "distances_between_neighbours_ang": [2.4, 2.41, 2.41, 2.41, 2.42, 2.42, 2.43, 2.43, 2.43, 2.43, 2.44, 2.44], "each_atom's_nearest_in_the_slab_ang": ["O 2.20", "O 2.21", "O 4.22", "H 3.36", "O 2.35, O 2.57", "O 4.16"], "heights_over_the_clean_slab's_highest_atom_but_H_ang": [1.18, 1.2, 3.08, 3.19, 1.11, 3.11], "largest_move_of_a_slab_atom_but_H_ang": 0.82, "bader_charge_e": 0.03, "atoms'_Hirshfeld_moments_muB": [-0.1, -0.1, 0.8, 0.7, -0.1, 0.8], "moment_of_the_cell_muB": 2.0, "highest_filled_and_lowest_empty_level_on_the_mesh_from_the_vacuum_eV": [-3.9, -2.93], "binding_within_the_cluster_lifted_off_and_frozen_eV": 23.76, "binding_of_that_frozen_cluster_to_the_slab_eV": 3.49, "distance_to_its_periodic_image_ang": 10.2, "atoms_from_its_middle_ang": ["Re 1.40 -0.19 -0.97", "Re -0.45 1.36 -0.94", "Re 0.46 -1.36 0.93", "Re 0.88 1.03 1.05", "Re -0.89 -1.04 -1.03", "Re -1.40 0.20 0.96"], "nearest_slab_atoms_ang": ["O 3.04 -0.35 -2.42", "O -0.88 2.86 -2.50", "O -2.38 -2.62 -1.93", "O -1.26 -1.28 -3.57", "H 3.95 -0.20 -2.11", "H -0.93 3.81 -2.28", "H -3.05 -3.04 -1.38", "H 2.13 2.70 -1.58", "Si -2.52 -2.28 -3.53", "Si -1.03 2.34 -4.08"]}, "reacted": {"shape": "three-dimensional", "distances_between_neighbours_ang": [2.38, 2.4, 2.4, 2.41, 2.41, 2.41, 2.42, 2.43, 2.43, 2.43, 2.46, 2.47], "each_atom's_nearest_in_the_slab_ang": ["O 2.20", "H 3.87", "O 1.93", "O 2.19", "H 1.74", "H 3.92"], "heights_over_the_clean_slab's_highest_atom_but_H_ang": [1.41, 3.54, 1.57, 1.36, 3.48, 3.27], "slab_bonds_parted": {"H–O": 1}, "largest_move_of_a_slab_atom_but_H_ang": 0.81, "bader_charge_e": 1.06, "atoms'_Hirshfeld_moments_muB": [0.0, 0.0, 0.0, 0.0, 0.0, 0.0], "moment_of_the_cell_muB": 0.0, "highest_filled_and_lowest_empty_level_on_the_mesh_from_the_vacuum_eV": [-4.25, -3.3], "distance_to_its_periodic_image_ang": 10.4, "atoms_from_its_middle_ang": ["Re -1.33 0.29 -1.03", "Re -0.60 1.15 1.10", "Re 0.89 1.20 -0.87", "Re 0.60 -1.17 -1.08", "Re 1.33 -0.28 1.04", "Re -0.90 -1.20 0.84"], "nearest_slab_atoms_ang": ["H 2.80 -0.50 1.95", "O 1.81 2.32 -2.14", "O 1.91 -2.08 -2.58", "O -2.49 1.18 -2.68", "H -2.51 2.12 -2.46", "H 2.82 -1.86 -2.34", "Si 1.83 2.74 -3.67"]}}, "states_in_HSE06+D3(BJ)": {"flat": {"moment_of_the_cell_muB": 2.0, "highest_filled_and_lowest_empty_level_on_the_mesh_from_the_vacuum_eV": [-4.18, -3.3]}, "heaped": {"moment_of_the_cell_muB": 2.0, "highest_filled_and_lowest_empty_level_on_the_mesh_from_the_vacuum_eV": [-4.01, -2.68]}, "clean slab": {"band_edges_from_the_vacuum_on_a_2x2_mesh_through_Gamma_eV": [-9.17, -1.4]}, "D3's_part_of_heaped_less_flat_which_can_jump_with_coordination_eV": 0.47}, "lone_adatom": {"binding_against_the_free_atom_eV": {"r²SCAN+rVV10": 0.43, "PBEsol": 0.35, "rev-vdW-DF2": 0.26, "HSE06+D3(BJ)": 0.44}, "in_r²SCAN+rVV10": {"each_atom's_nearest_in_the_slab_ang": ["O 2.49, H 2.60, H 2.61"], "heights_over_the_clean_slab's_highest_atom_but_H_ang": [1.24], "largest_move_of_a_slab_atom_but_H_ang": 0.41, "bader_charge_e": 0.15, "atoms'_Hirshfeld_moments_muB": [4.9], "moment_of_the_cell_muB": 5.0, "highest_filled_and_lowest_empty_level_on_the_mesh_from_the_vacuum_eV": [-4.85, -2.84]}}, "free_atom's_unpaired_electrons": {"r²SCAN+rVV10": 5.0, "PBEsol": 5.0, "rev-vdW-DF2": 5.0, "HSE06+D3(BJ)": 5.0}, "bulk_metal_cohesive_energy_eV": {"r²SCAN+rVV10": 7.96, "PBEsol": 8.79, "rev-vdW-DF2": 8.08}, "clean_slab_in_r²SCAN+rVV10": {"band_edges_from_the_vacuum_on_a_2x2_mesh_through_Gamma_eV": [-8.31, -1.59]}, "other_runs": "Those of the lone adatom, the clean slab and the other references are in this pair's record of two atoms, and each smaller cluster's in its own.", "notes_on_the_results": {"doubts": ["Under the heaped cluster of 5, a slab atom over 4.5 Å away moved by 1.5 Å, so its energy may include a change of the surface itself.", "Under the flat cluster, a slab atom over 4.5 Å away moved by 1.2 Å, so its energy may include a change of the surface itself.", "Under the heaped cluster, a slab atom over 4.5 Å away moved by 1.5 Å, so its energy may include a change of the surface itself.", "With 1, 2, 3, 4, 5 and 6 Re a reacted structure lies lower in r²SCAN+rVV10, so the intact ones that the energies use are only metastable.", "The program questioned the state or energy of the flat cluster in HSE06+D3(BJ) (dispersion_reference_change, unconfirmed_state)."]}, "run_times": ["relaxations with a learned potential, and not DFT, 4 runs (118 atoms): 2 to 53 s each on one shared H100.", "search for a cluster's structures on the learned potential PET-MAD-S v1.6.0 (118 atoms): 1,661 s on 8 vCPUs (AMD EPYC).", "search for a cluster's structures on the learned potential PET-OMat-S v1.0.0 (118 atoms): 1,547 s on 8 vCPUs (AMD EPYC).", "r²SCAN+rVV10 points of a first look at a cluster (first steps chosen on PET-MAD-S v1.6.0, corrected to them), in the DFT code, 5 runs (118 atoms): 346 to 530 s each on 8 vCPUs (AMD EPYC, AMD EPYC 9755).", "r²SCAN+rVV10 points of a first look at a cluster (first steps chosen on PET-OMat-S v1.0.0, corrected to them), in the DFT code, 6 runs (118 atoms): 484 to 1,235 s each on 8 vCPUs (AMD EPYC, AMD EPYC 9755, Intel Xeon).", "r²SCAN+rVV10 points of a first look at a cluster, in the DFT code, 9 runs (118 atoms): 254 to 1,395 s each on 8 vCPUs (AMD EPYC, AMD EPYC 9755, Intel Xeon).", "r²SCAN+rVV10 points that relax a cluster (first steps chosen on PET-OMat-S v1.0.0, corrected to them), in the DFT code, 2 runs (118 atoms): 1,156 to 1,930 s each on 8 vCPUs (AMD EPYC, Intel Xeon).", "r²SCAN+rVV10 points that relax a cluster (first steps chosen on PET-MAD-S v1.6.0, corrected to them), in the DFT code, 4 runs (118 atoms): 169 to 1,656 s each on 8 vCPUs (AMD EPYC, Intel Xeon).", "r²SCAN+rVV10 points that relax a cluster, in the DFT code, 2 runs (118 atoms): 315 to 448 s each on 8 vCPUs (Intel Xeon).", "r²SCAN+rVV10 points that relax a cluster, with the search for lower states (first steps chosen on PET-OMat-S v1.0.0, corrected to them), in the DFT code (118 atoms): 1,269 s on 16 vCPUs (AMD EPYC).", "r²SCAN+rVV10 points that relax a cluster, with the search for lower states, in the DFT code, 2 runs (118 atoms): 283 to 830 s each on 16 vCPUs (AMD EPYC, Intel Xeon).", "r²SCAN+rVV10 points that relax a cluster, with the search for lower states (first steps chosen on PET-MAD-S v1.6.0, corrected to them), in the DFT code (118 atoms): 371 s on 16 vCPUs (AMD EPYC).", "PBEsol points that relax a cluster, with the search for lower states (first steps chosen on PET-OMat-S v1.0.0, corrected to them), in the DFT code (118 atoms): 676 s on 16 vCPUs (AMD EPYC).", "rev-vdW-DF2 points that relax a cluster, with the search for lower states (first steps chosen on PET-OMat-S v1.0.0, corrected to them), in the DFT code (118 atoms): 956 s on 16 vCPUs (AMD EPYC).", "HSE06+D3(BJ) single point of a cluster on its slab, with the search for lower states, in the DFT code, 2 runs (118 atoms): 1,441 to 6,533 s each on 32 vCPUs (AMD EPYC).", "r²SCAN+rVV10 single points of a cluster lifted off its slab, with the search for lower states, in the DFT code, 2 runs (6 atoms): 345 to 1,065 s each on 8 vCPUs (AMD EPYC).", "PBEsol points that relax a cluster, with the search for lower states, in the DFT code (118 atoms): 406 s on 16 vCPUs (Intel Xeon).", "rev-vdW-DF2 points that relax a cluster, with the search for lower states, in the DFT code (118 atoms): 485 s on 16 vCPUs (Intel Xeon)."]}